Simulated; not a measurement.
{"title": "H dissolved in Ag, between its sites and at its vacancies", "series": ["H in elemental metals, at vacancies", "H in elemental metals, between the sites", "Light impurities in Ag, at vacancies", "Light impurities in Ag, between the sites"], "method": "Plane-wave PAW DFT in VASP 6.6.1, in a neutral periodic cell of the ideal crystal, of fixed size, with no spin–orbit coupling. The supercells have no spin, though PBEsol tested the guest's main structures for a moment. The learned potentials PET-MAD-S 1.6 and PET-OMat-S 1.0 proposed structures and shaped the optimiser's steps, and give none of the values. r²SCAN relaxed them with quicker settings: a coarse 2×2×2 k-mesh, a smearing of 0.2 eV, a cutoff of 400 eV, and softer PAW datasets, some with fewer semicore shells. Those also gave the guest's force constants, by central differences with the host held still. Its final energies are single points at 500 eV, with the recommended or harder datasets, on a 5×5×5 mesh in the coarse mesh's density (Harris's energy), extrapolated from a smearing of 0.1 eV to none. For those each structure was given any symmetry that it had within 0.1 Å, and stretched to those datasets' lattice, which was relaxed at 800 eV. r²SCAN+rVV10, PBEsol and RPBE gave single points at those structures on the coarse mesh, stretched to each one's own lattice (for r²SCAN+rVV10 only to first order, by the pressure), and take r²SCAN's correction for the mesh and its force constants. Each relaxed its own gases and elements.", "search": "Each potential relaxed the guest from starts all over the crystal and within 2.8 Å of each vacancy, and shook the lowest forms. r²SCAN screened the unlike low ones by single points, and relaxed the likeliest. A lower form can be missed, and the guest meets no other defect or guest. Twenty random cases were searched again, harder and from another seed but with the same potentials. They gave no lower interstitial, and one trap that was 0.04 eV lower. ", "definitions": "A solution energy is that of putting one guest atom in the crystal, in the lowest form found, and is positive where that costs energy. It's static unless it has the zero-point energies, of the guest and the gas alone. At a vacancy the guest may take the empty site or lie beside it, and the removed atom joins the host. A binding energy is that gained when an interstitial guest meets a vacancy that is already there. A solubility is the guests per host atom in equilibrium with 1 bar of each named gas, for an ideal gas and guests that don't meet. Above about −2 it only says how far the guest's activity must fall for the solution to be dilute, and any compound that the guest forms with the host would cap it. Values at a temperature count the guest's own harmonic vibrations and its equivalent places, but not the host's vibrations, expansion, melting or changes of phase, which can be worth a decade or two. A relaxation volume is the defect's swelling of the crystal at a fixed shape: the rise in the cell's pressure times its volume, over the bulk modulus for an even scaling of the perfect crystal. A free crystal's can differ much where the crystal is anisotropic or its atoms shift under pressure, and a small one even in sign. The strain energy is roughly what the even swelling would release, and hasn't been taken off.", "known_errors": "The main method was set against measurements of hydrogen in metals: 12 heats of solution were off by 24% on average (0.11 eV, at worst 0.29, and 4 too high), and their changes between hosts by 29%, with the right sign in 52 of the 53 large ones; 4 solubilities were off by 0.6 decades on average (at worst 0.8, and 1 too high); 6 vacancies' binding or dissociation energies were off by 10% on average (0.07 eV, at worst 0.13, and 4 too high), and their changes between hosts by 17%, with the right sign in 13 of the 13 large ones. That met our marks for the heats of solution, solubilities and vacancies' binding or dissociation energies. Any other quantity here is unchecked. In tests, a still finer mesh moved solution and binding energies by up to 0.07 eV (6%) in eight cases, harder datasets at 600 eV by up to 0.04 eV (1%) in six, and a self-consistent density moved five solution energies by up to 0.03 eV (1%). Seventeen metals' vacancies were within 3% of a second program's. The fine mesh's own correction can be 0.6 eV (20 to 60%), so the other methods, which borrow it, aren't wholly independent. The cell's size wasn't tested. Relaxation volumes come from the coarse mesh, and were up to 12% off for five interstitials, and probably about 20% for copper's vacancy, though one doubtful test gave 50%.", "host": {"name": "Ag", "structure": "face-centred cubic", "space_group": "Fm-3m (225)", "r²SCAN lattice constants, Å": [4.106, 4.106, 4.106], "r²SCAN bulk modulus, under a uniform stretch with no relaxation, GPa": 104, "supercell": "108 sites, about 12 Å or more from their images"}, "forms": {"as an interstitial": {"solution energy, eV": {"from H₂ gas": {"static": {"r²SCAN": 0.74, "r²SCAN+rVV10": 0.67, "PBEsol": 0.41, "RPBE": 0.93}, "with zero-point energies": {"r²SCAN": 0.69, "r²SCAN+rVV10": 0.62, "PBEsol": 0.37, "RPBE": 0.88}}}, "agreement": "r²SCAN, r²SCAN+rVV10, PBEsol and RPBE put the static solution energy from H₂ gas from 0.41 to 0.93 eV, a spread of 70% of r²SCAN's value.", "log₁₀ of the solubility in this form": {"under H₂": {"100 °C": {"r²SCAN": -11.8, "r²SCAN+rVV10": -10.9, "PBEsol": -7.5, "RPBE": -14.4}, "400 °C": {"r²SCAN": -7.8, "r²SCAN+rVV10": -7.2, "PBEsol": -5.4, "RPBE": -9.2}, "800 °C": {"r²SCAN": -5.8, "r²SCAN+rVV10": -5.4, "PBEsol": -4.3, "RPBE": -6.6}}}, "r²SCAN's lowest form": {"form": "The guest lies 2.05 Å from the nearest site, which is one of Ag.", "guest's nearest atoms' distances, Å": {"Ag": [2.1, 2.1, 2.1, 2.1, 2.1, 2.1]}, "guest's Bader charge, e": -0.2, "guest's Bader volume, Å³": 3.7, "quanta of the guest's vibrations, meV": [56, 56, 56], "relaxation volume, Å³": 0.6, "strain energy of the fixed cell, eV": 0.0, "atoms around the guest (x y z from it, Å)": "Ag 0.00 0.00 -2.10; Ag 0.00 0.00 2.10; Ag -2.10 0.00 0.00; Ag 2.10 0.00 0.00; Ag 0.00 -2.10 0.00; Ag 0.00 2.10 0.00; Ag -2.06 -2.06 -2.06; Ag -2.06 2.06 -2.06"}, "other low forms": [{"static energy over that form, eV": {"r²SCAN": 0.06, "r²SCAN+rVV10": 0.08, "PBEsol": 0.14, "RPBE": 0.02}, "in r²SCAN": {"form": "The guest lies 1.78 Å from the nearest site, which is one of Ag.", "guest's nearest atoms' distances, Å": {"Ag": [1.87, 1.87, 1.87, 1.87]}, "guest's Bader charge, e": -0.17, "guest's Bader volume, Å³": 3.4, "quanta of the guest's vibrations, meV": [109, 109, 109], "relaxation volume, Å³": 2.7, "strain energy of the fixed cell, eV": 0.0, "atoms around the guest (x y z from it, Å)": "Ag 1.08 1.08 1.08; Ag -1.08 -1.08 1.08; Ag 1.08 -1.08 -1.08; Ag -1.08 1.08 -1.08; Ag 1.03 1.03 -3.10; Ag -1.03 -1.03 -3.10; Ag 1.03 -1.03 3.10; Ag -1.03 1.03 3.10; Ag -3.10 1.03 1.03; Ag 3.10 -1.03 1.03; Ag 1.03 -3.10 1.03; Ag -1.03 3.10 1.03; Ag -3.10 -1.03 -1.03; Ag 3.10 1.03 -1.03; Ag 1.03 3.10 -1.03; Ag -1.03 -3.10 -1.03"}}]}, "at a vacancy": {"lone vacancy's formation energy, eV": {"r²SCAN": 0.8, "r²SCAN+rVV10": 0.94, "PBEsol": 0.94, "RPBE": 0.59}, "solution energy, with the making of the vacancy, eV": {"from H₂ gas": {"static": {"r²SCAN": 1.32, "r²SCAN+rVV10": 1.4, "PBEsol": 1.19, "RPBE": 1.32}, "with zero-point energies": {"r²SCAN": 1.29, "r²SCAN+rVV10": 1.36, "PBEsol": 1.16, "RPBE": 1.28}}}, "binding energy, eV": {"static": {"r²SCAN": 0.21, "r²SCAN+rVV10": 0.21, "PBEsol": 0.16, "RPBE": 0.2}, "with zero-point energies": {"r²SCAN": 0.2, "r²SCAN+rVV10": 0.19, "PBEsol": 0.15, "RPBE": 0.19}}, "agreement": "r²SCAN, r²SCAN+rVV10, PBEsol and RPBE put the static binding energy from 0.16 to 0.21 eV, a spread of 24% of r²SCAN's value.", "log₁₀ of the vacancies per host atom that would trap half of the guests": {"100 °C": {"r²SCAN": -3.4, "r²SCAN+rVV10": -3.3, "PBEsol": -2.8, "RPBE": -3.2}, "400 °C": {"r²SCAN": -2.2, "r²SCAN+rVV10": -2.1, "PBEsol": -1.8, "RPBE": -2.0}, "800 °C": {"r²SCAN": -1.5, "r²SCAN+rVV10": -1.5, "PBEsol": -1.3, "RPBE": -1.5}}, "log₁₀ of the solubility in this form, with vacancies in equilibrium": {"under H₂": {"100 °C": {"r²SCAN": -19.2, "r²SCAN+rVV10": -20.3, "PBEsol": -17.5, "RPBE": -19.1}, "400 °C": {"r²SCAN": -11.6, "r²SCAN+rVV10": -12.2, "PBEsol": -10.6, "RPBE": -11.5}, "800 °C": {"r²SCAN": -8.0, "r²SCAN+rVV10": -8.3, "PBEsol": -7.4, "RPBE": -8.0}}}, "in r²SCAN": {"form": "The guest lies 2.02 Å from the nearest site, which is one of Ag. Site with no atom of its own within 0.7 Å: Ag (2.0 Å from the guest).", "guest's nearest atoms' distances, Å": {"Ag": [2.05, 2.05, 2.05, 2.05, 2.12]}, "guest's Bader charge, e": -0.2, "guest's Bader volume, Å³": 4.8, "quanta of the guest's vibrations, meV": [58, 67, 67], "relaxation volume, Å³": -4.8, "strain energy of the fixed cell, eV": 0.0, "atoms around the guest (x y z from it, Å)": "Ag 0.00 -2.05 0.00; Ag 0.00 2.05 0.00; Ag -2.05 0.00 0.00; Ag 2.05 0.00 0.00; Ag 0.00 0.00 2.12; Ag -2.04 -2.04 -2.03; Ag -2.04 2.04 -2.03; Ag 2.04 -2.04 -2.03"}}}, "run_times": ["a perfect crystal, relaxed in r²SCAN in VASP, 3 runs (1 atoms): 24 to 101 s each on 32 vCPUs (AMD EPYC).", "a perfect crystal, relaxed in PBEsol in VASP, 2 runs (1 atoms): 40 to 52 s each on 32 vCPUs (AMD EPYC).", "a perfect crystal, relaxed in RPBE in VASP, 2 runs (1 atoms): 54 s each on 32 vCPUs (AMD EPYC).", "a perfect crystal, relaxed in r²SCAN+rVV10 in VASP, 2 runs (1 atoms): 99 to 155 s each on 32 vCPUs (AMD EPYC, Intel Xeon).", "a reference gas, relaxed in r²SCAN in VASP, with its vibrations (2 atoms): 197 s on 16 vCPUs (AMD EPYC).", "a reference gas, relaxed in PBEsol in VASP, with its vibrations (2 atoms): 195 s on 16 vCPUs (AMD EPYC).", "a reference gas, relaxed in RPBE in VASP, with its vibrations (2 atoms): 90 s on 16 vCPUs (AMD EPYC).", "a reference gas, relaxed in r²SCAN+rVV10 in VASP, with its vibrations (2 atoms): 550 s on 16 vCPUs (AMD EPYC).", "single points in r²SCAN and r²SCAN+rVV10 in VASP, with Bader charges by critic2, and r²SCAN's levels on the fine mesh, 6 runs (107 to 109 atoms): 1,618 to 2,369 s each on 32 vCPUs (AMD EPYC, Intel Xeon).", "a PBEsol single point in VASP, on the coarse mesh, 6 runs (107 to 109 atoms): 448 to 1,118 s each on 16 vCPUs (AMD EPYC, Intel Xeon).", "a RPBE single point in VASP, on the coarse mesh, 6 runs (107 to 109 atoms): 561 to 1,468 s each on 16 vCPUs (AMD EPYC, Intel Xeon).", "a search for forms and paths with the learned potential PET-MAD-S 1.6, which only proposes structures (109 atoms): 623 s on 8 vCPUs (AMD EPYC).", "a search for forms and paths with the learned potential PET-OMat-S 1.0, which only proposes structures (109 atoms): 266 s on 8 vCPUs (Intel Xeon).", "the choice of the next runs, with any further paths from the learned potential PET-MAD-S 1.6, 3 runs: 1 to 2 s each on 4 vCPUs (AMD EPYC, Intel Xeon).", "a r²SCAN single point in VASP, to screen a proposed structure, 7 runs (108 to 109 atoms): 530 to 1,013 s each on 16 vCPUs (AMD EPYC, Intel Xeon).", "a r²SCAN relaxation in VASP, with the guest's force constants, 4 runs (108 to 109 atoms): 1,426 to 3,888 s each on 32 vCPUs (AMD EPYC, Intel Xeon).", "a r²SCAN search for a saddle in VASP, with the guest's force constants and a descent to its ends (109 atoms): 3,628 s on 32 vCPUs (AMD EPYC).", "PBEsol single points in VASP, with and without spin, 3 runs (108 to 109 atoms): 1,202 to 1,722 s each on 16 vCPUs (AMD EPYC).", "a search for single sites' forms with the learned potential PET-MAD-S 1.6, which only proposes structures (107 atoms): 158 s on 4 vCPUs (AMD EPYC).", "a search for single sites' forms with the learned potential PET-OMat-S 1.0, which only proposes structures (107 atoms): 83 s on 4 vCPUs (AMD EPYC).", "a r²SCAN relaxation in VASP (107 atoms): 1,580 s on 32 vCPUs (Intel Xeon).", "a search for the guest's forms at a vacancy with the learned potential PET-MAD-S 1.6, which only proposes structures (108 atoms): 196 s on 8 vCPUs (Intel Xeon).", "a search for the guest's forms at a vacancy with the learned potential PET-OMat-S 1.0, which only proposes structures (108 atoms): 107 s on 8 vCPUs (AMD EPYC)."]}